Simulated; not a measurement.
{"formula": "Cu2CrTe4", "space_group": "P-42m", "property": "magnetic ordering temperature, exchange couplings and magnons", "method": {"name": "r²SCAN linear response, with a classical Monte Carlo", "program": "The DFT code and UppASD 6.0.2"}, "notes": ["The spins are turned slightly, with all the electrons free to relax, and the energy is mapped on E = −Σ J e·e over pairs of unit vectors, so a positive J favours parallel spins.", "The Curie–Weiss temperature is much rougher than an ordering temperature, and can have the wrong sign where couplings compete.", "A coupling's neighbours are the number of such pairs that an atom of its first site has, on average.", "The values leave out spin–orbit coupling.", "The remaining notes are on the crystal's structure and ground state.", "r²SCAN+rVV10 can give a metal moments that are too large, or that the real one lacks, and can choose the wrong order."], "caution": "Some of these results are doubtful; see the notes after them.", "values": {"neel_temperature_K": 372, "mean_field_temperature_K": 477, "curie_weiss_temperature_K": -684, "model_keeps_the_order": true, "magnon_bandwidth_meV": 132, "fastest_magnon_speed_km_per_s": 96, "slowest_magnon_speed_km_per_s": 61, "mean_spins_by_hirshfeld_partitioning_μB": {"Cr": 2.3}, "chief_couplings": [{"pair": "Cr–Cr", "distance_Å": 5.62, "neighbours": 4, "spins": "opposed", "J_meV": -19.4}, {"pair": "Cr–Cr", "distance_Å": 7.95, "neighbours": 4, "spins": "parallel", "J_meV": -9.0}, {"pair": "Cr–Cr", "distance_Å": 8.1, "neighbours": 8, "spins": "opposed", "J_meV": -8.9}, {"pair": "Cr–Cr", "distance_Å": 11.67, "neighbours": 2, "spins": "parallel", "J_meV": 4.3}, {"pair": "Cr–Cr", "distance_Å": 12.67, "neighbours": 8, "spins": "parallel", "J_meV": -0.7}, {"pair": "Cr–Cr", "distance_Å": 12.95, "neighbours": 8, "spins": "opposed", "J_meV": 0.6}, {"pair": "Cr–Cr", "distance_Å": 17.5, "neighbours": 2, "spins": "parallel", "J_meV": 1.2}]}, "structure": {"cell": {"a": 5.623, "c": 5.834}, "sites": [["Cu", "2e", 0.5, 0, 0], ["Cr", "1a", 0, 0, 0], ["Te", "4n", 0.2458, 0.2458, 0.2732]], "relaxed_in": "r²SCAN+rVV10", "starting_structure": "a guess, made by putting other elements into a structure that a learned potential had relaxed, and scaling its cell"}, "ground_state": {"method": "r²SCAN+rVV10", "program": "dft", "energy_above_hull_meV_per_atom": 196, "magnetic_order": "antiferromagnetic"}, "notes_on_the_results": {"notes": ["In this calculation it is a metal. The moment on Te (0.20 μB) counts as induced, and not as a spin. Induced moments are by Hirshfeld's partitioning. The spins of Cr are given the atoms' own moments, by Hirshfeld's partitioning, since the DFT code's figure for the moment that turns with each is much smaller, or of the other sign. The magnons depend on that choice, and are rough.", "All of one atom's couplings add up to: Cr +123 meV. In such a sum each counts as positive where it favours this order. The model fades them out between 12 and 24 Å, and each sum is of the faded ones, though the chief couplings are given whole. In the model, parallel spins lie 150 meV per spin above this order, with the structure held.", "In the model this order is stable against every small turn, so no spiral, canting or other order lies lower.", "The magnons are from linear spin-wave theory without anisotropy. The higher magnons would be broadened by the electrons' spin flips.", "The response is on a k-mesh of 250 points, with a smearing of 0.1 eV.", "A metal's distant couplings converge slowly. In our test on 142 metals of up to 16 atoms, by the force theorem, a k-mesh 1.5 times as fine, with the couplings faded out by 36 Å, changed the mean-field temperature by a median 1%. It changed those stiffnesses and magnon speeds that we would give as values by a median 3%, and one in ten by over 14%, and it reversed the order's stability against small turns in 9 of the metals."]}, "run_times": {"this_property": ["r²SCAN single point (14 atoms, 48 k-points, spin-polarised, light settings): 41 s on 4 vCPUs (Intel Xeon).", "r²SCAN single point with exchange couplings (14 atoms, 250 k-points, spin-polarised): 12 min on 16 vCPUs (Intel Xeon).", "UppASD, classical Heisenberg Monte Carlo temperature scan with the model's ground state and spin waves (2 spins and 316 couplings per cell, supercells of some thousands of spins): 2.5 min on 2 vCPUs (AMD EPYC).", "Together these used 3.4 vCPU-hours."]}}